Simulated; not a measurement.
{"formula": "MgMoPoO6", "space_group": "P2_12_12", "property": "Bader charges", "method": {"name": "r²SCAN+rVV10, with Bader's analysis of the density", "program": "our DFT code", "known_error": "In our tests on over 100 crystals, our DFT code's and VASP's mean charges of an element differed by 0.01 e in the median, and by about 0.3 e at most, in perchlorates, where our DFT code's match a calculation with all the electrons."}, "notes": ["Sites are numbered by element in the order of the structure's list, and are given only where an element's atoms differ by 0.05 e or more.", "A Bader charge is not an oxidation state: in a salt it's usually smaller, and in an alloy it also counts how the atoms share the space.", "Our own script averages the atoms' charges, and gives any maximum of the density on a bond between two like atoms of a non-metal or metalloid to those atoms.", "The values leave out spin–orbit coupling.", "The remaining notes are on the crystal's structure and ground state.", "Nearly all the compounds of Po from which the hull is built are copies of like elements' compounds, so a missing competing phase is likelier than usual.", "In a wide-gap oxide of Ti, V, Nb, Ta, Mo or W, the gap in r²SCAN+rVV10 is typically 0 to 15% below the measured edge of absorption, by our tests."], "structure": {"cell": {"a": 5.075, "b": 5.342, "c": 8.668}, "sites": [["Mg", "2a", 0, 0, 0.0293], ["Mo", "2b", 0, 0.5, 0.6907], ["Po", "2b", 0, 0.5, 0.2623], ["O", "4c", 0.1459, 0.2865, 0.568], ["O", "4c", 0.2333, 0.6791, 0.1103], ["O", "4c", 0.2358, 0.1664, 0.2082]], "relaxed_in": "r²SCAN+rVV10", "starting_structure": "a guess, made by putting other elements into another crystal's structure, with its cell estimated from like compounds, by learned potentials and a fit to DFT's volumes"}, "values": {"mean_charges_e": {"Mg": 1.77, "Mo": 2.74, "Po": 2.45, "O": -1.16}, "charges_of_unlike_sites_e": {"O1": -0.95, "O2": -1.34, "O3": -1.19}, "mean_basin_volumes_Å3": {"Mg": 4.9, "Mo": 9.9, "Po": 16.6, "O": 14.4}}, "ground_state": {"method": "r²SCAN+rVV10", "program": "our DFT code", "energy_above_hull_meV_per_atom": 36, "magnetic_order": "none"}, "run_times": {"this_property": ["Our DFT code, r²SCAN+rVV10 single point with Bader charges (18 atoms, 150 k-points): 83 s on 4 vCPUs (Intel Xeon)."]}}